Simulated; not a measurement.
{"material": "F-43m InAs(100) on P6₃/mmc SrCuAs(10-10)", "family": "junctions of semiconductors and insulators", "design": {"substrate": "SrCuAs", "film": "InAs", "fit": 1}, "method": "One abrupt interface between two stoichiometric slabs in vacuum, at 0 K, with the film strained to the substrate. Indices are on the axes of each space group's standard setting. Each crystal was relaxed beforehand in r²SCAN+rVV10 in VASP. The learned potential PET-MAD ranked its faces and endings, and with D3 chose the arrangement, and but for magnetic metals and some other magnets set the film's thinning and inner displacements and each slab's far face, which DFT holds as they are. r²SCAN+rVV10 in our DFT code (PAW, 480 eV, dipole correction) relaxed up to 6 Å on each side of the interface, and the same atoms of each slab alone, for up to three pairs of endings. The values are those of the pair with the highest work of separation less the cost of its two cuts, which is the potential's less what the bare slabs gain in DFT. Band edges are those of the unstrained bulk crystals in HSE06, plus any spin–orbit shift from r²SCAN in VASP, lined up by the atoms' potentials in each slab's middle, and followed to the interface along any field there.", "check_against_measurements": {"summary": "The valence offsets were compared with published measurements on 103 pairs, whatever face was measured, and the conduction offsets on 40, many of them derived from measured gaps. They were 0.91 and 0.93 eV off (root mean square). Half of the valence offsets were within 0.38 eV, but 19 missed by over 1 eV, and the worst by 3.9 eV. Sorted afterwards, those with a face that is said to be made neutral by a partly filled plane, or with a warning of a field, did no better than predicting no change, and those with a gap of over 6 eV were about 1.2 eV off. The work and the dipole are unchecked. About a fifth of the library was added after this comparison: most of its magnets, ordered alloys and semimetals, every crystal of over 24 atoms, and those with Pr, Nd or a noble gas.", "properties": {"valence offset": {"bar": "missed, with a mean error in a change of 0.92 eV, against a bar of 0.35 and 1.76 for predicting no change", "least_change_taken_as_resolved": "0.95 eV"}, "conduction offset": {"bar": "missed, with a mean error in a change of 0.70 eV, against a bar of 0.35 and 1.42 for predicting no change", "least_change_taken_as_resolved": "0.95 eV"}}}, "known_limit": "Our DFT code often warns that a k-mesh, which is shifted off Γ, lacks the crystal's symmetry. For 107 bulk crystals with that warning, the HSE06 gaps were within 0.1 eV of VASP's. Its effect on the slabs is untested.", "warnings": ["Nothing tests how far the two crystals would react in time, or whether this interface could be grown. Other faces, endings or oxygen contents can give very different values."], "caution": "Some of these results are doubtful; see the notes after them.", "substrate": {"formula": "SrCuAs", "space_group": "P6_3/mmc", "lattice_lengths_A": [4.242, 4.242, 8.512], "face": "(10-10)", "cells_in_the_ending": 1, "outer_planes_before_relaxing": "Cu, As at 1.2 Å, Sr₂ at 2.4 Å", "on_the_relaxed_bare_face": "each element's outermost atom lies at a depth of 0.0 Å for Cu, 0.8 Å for As and 2.1 Å for Sr", "hse06_gap_eV": 0.52, "r2scan_rvv10_gap_without_spin_orbit_coupling_eV": 0.11, "spin_orbit_coupling_included": true, "bare_ionisation_energy_eV": 3.52, "bare_electron_affinity_eV": 3.0}, "film": {"formula": "InAs", "space_group": "F-43m", "lattice_lengths_A": [6.088, 6.088, 6.088], "face": "(100)", "cells_in_the_ending": 2, "outer_planes_before_relaxing": "In, As₂ at 1.5 Å", "on_the_relaxed_bare_face": "each element's outermost atom lies at a depth of 0.0 Å for In and 0.2 Å for As", "note": "The lattice lengths are the unstrained crystal's, and the bare levels the strained film's.", "hse06_gap_eV": 0.29, "r2scan_rvv10_gap_without_spin_orbit_coupling_eV": 0.12, "spin_orbit_coupling_included": true, "bare_ionisation_energy_eV": 4.74, "bare_electron_affinity_eV": 4.44}, "fit": "4 cells of InAs(100) on 2 of SrCuAs(10-10), with [01-1] along [1-210], in 72.2 Å² and 136 atoms; the film is strained by −1.1% and −1.5% in the plane and +1.6% along its normal", "values": {"valence_offset_eV": -0.72, "conduction_offset_eV": -0.95, "work_of_separation_J_per_m2": 0.79, "shortest_distance_across_A": 2.33, "interface_dipole_eV": 0.49, "alignment": "a broken gap (type III), with the lower conduction edge in InAs and the higher valence edge in SrCuAs"}, "standard_errors": {"valence_offset_eV": 0.2, "conduction_offset_eV": 0.2, "interface_dipole_eV": 0.2}, "definitions": {"valence_offset_eV": "The film's valence edge less the substrate's.", "conduction_offset_eV": "The film's conduction edge less the substrate's.", "work_of_separation_J_per_m2": "The energy to part the interface into two relaxed slabs, with the film still strained.", "shortest_distance_across_A": "The shortest distance between an atom of the substrate and one of the film.", "interface_dipole_eV": "How far joining raises the film's levels against the substrate's, from where a common vacuum level puts them.", "standard_errors": "Rough allowances for tied endings, a field in a slab, charge in r²SCAN's bands or a semimetal's gap on the k-mesh. They aren't statistical, and leave out the method's own error."}, "search": ["the learned potential PET-MAD, with D3's dispersion, relaxed 32 placings of 2 pairs of endings, and has a work of separation of 0.86 J/m² for this one", "SrCuAs ends, before relaxing and in one cell of its face, in Cu, As at 1.2 Å, Sr₂ at 2.4 Å", "InAs(100) is made neutral by a partly filled outer plane, and ends, before relaxing and in 2 cells of its face, in In, As₂ at 1.5 Å"], "other_endings": ["in the same DFT with InAs ending in As, In₂ at 1.5 Å, which ranks 0.04 J/m² behind: valence offset −0.67 eV, conduction offset −0.91 eV, dipole +0.64 eV and work of separation 1.11 J/m², with a bare ionisation energy of 4.83 eV for InAs and As–Cu nearest across (its joined cell's furthest atom, of In, moved 1.23 Å; less sure, for charge in r²SCAN's own bands, a rearranged joined cell, a rearranged bare slab and the start of a reaction or of mixing)"], "bonding": "shortest distance across 2.33 Å (As–Cu, the film's atom first); contacts within 1.17 times their covalent radii and 0.7 Å of both atoms' shortest: As–Cu 2.8 per nm² at 2.33 Å, In–As 2.8 per nm² at 2.75–2.83 Å, In–Cu 5.5 per nm² at 2.76–2.87 Å", "structure": {"cell_A": [[8.484, 0.0, 0.0], [0.0, 8.512, 0.0], [0.0, 0.0, 60.48]], "symbols": "Cu As Sr Sr Cu As Cu As Sr Sr Cu As Cu As Sr Sr Cu As Cu As Sr Sr Cu As Cu As Sr Sr Cu As Cu As Sr Sr As Cu Cu As Sr Sr Cu As Cu As Sr Sr Cu As Cu As Sr Sr Cu As Cu As Sr Sr Cu As Cu As Sr Sr Cu As Cu As Sr Sr As Cu In As As In In As As In In As As In In As As In In As As In In As As In In As As In In As As In In As As In In As As In In As As In In As As In In As As In In As As In In As As In In As As In", "substrate_atoms": 72, "positions_from_the_learned_potential_A": [[2.12, 6.38, 7.16], [8.48, 6.38, 7.99], [2.12, 0.02, 9.27], [2.12, 4.23, 9.26], [4.24, 6.38, 10.43], [4.24, 2.13, 10.39], [2.12, 2.13, 11.66], [2.12, 6.38, 11.64], [0.0, 0.0, 12.87], [0.0, 4.26, 12.87], [2.12, 6.38, 14.1], [2.12, 2.13, 14.1], [0.0, 2.13, 15.32], [0.0, 6.38, 15.32], [2.12, 0.0, 16.55], [2.12, 4.26, 16.55], [4.24, 6.38, 17.77], [4.24, 2.13, 17.77], [2.12, 2.13, 19.0], [2.12, 6.38, 19.0], [0.0, 0.0, 20.22], [0.0, 4.26, 20.22], [2.12, 6.38, 21.45], [2.12, 2.13, 21.45], [0.0, 2.13, 22.67], [0.0, 6.38, 22.67], [2.11, 8.48, 23.89], [2.12, 4.27, 23.9], [4.25, 6.36, 25.13], [4.23, 2.14, 25.09], [2.1, 2.08, 26.24], [2.12, 6.38, 26.36], [8.48, 8.39, 27.67], [0.05, 4.3, 27.68], [2.26, 2.07, 28.6], [0.45, 1.78, 30.01], [6.36, 6.38, 7.16], [4.24, 6.38, 7.99], [6.37, 0.02, 9.27], [6.36, 4.23, 9.26], [8.48, 6.38, 10.43], [0.0, 2.13, 10.39], [6.36, 2.13, 11.66], [6.36, 6.38, 11.64], [4.24, 0.0, 12.87], [4.24, 4.26, 12.87], [6.36, 6.38, 14.1], [6.36, 2.13, 14.1], [4.24, 2.13, 15.32], [4.24, 6.38, 15.32], [6.36, 0.0, 16.55], [6.36, 4.26, 16.55], [8.48, 6.38, 17.77], [8.48, 2.13, 17.77], [6.36, 2.13, 19.0], [6.36, 6.38, 19.0], [4.24, 0.0, 20.22], [4.24, 4.26, 20.22], [6.36, 6.38, 21.45], [6.36, 2.13, 21.45], [4.24, 2.13, 22.67], [4.24, 6.38, 22.67], [6.37, 8.5, 23.9], [6.36, 4.29, 23.88], [0.01, 6.38, 25.14], [8.48, 2.13, 25.1], [6.34, 2.23, 26.2], [6.38, 6.37, 26.36], [4.3, 8.47, 27.51], [4.25, 4.43, 27.73], [6.43, 2.12, 28.54], [4.51, 2.26, 29.86], [7.74, 8.26, 53.32], [1.75, 8.27, 53.17], [5.25, 8.27, 53.17], [5.62, 6.14, 51.55], [5.62, 1.89, 51.55], [3.5, 1.89, 49.99], [3.5, 6.13, 49.99], [7.74, 8.27, 48.46], [3.49, 8.27, 48.46], [1.37, 8.27, 46.9], [5.62, 8.27, 46.9], [1.37, 1.88, 45.36], [5.62, 1.88, 45.36], [3.49, 1.88, 43.81], [3.49, 6.14, 43.81], [7.74, 8.27, 42.27], [3.49, 8.27, 42.27], [1.37, 8.27, 40.72], [5.62, 8.27, 40.72], [1.37, 1.88, 39.17], [1.37, 6.14, 39.17], [3.49, 1.88, 37.62], [3.49, 6.14, 37.62], [7.74, 8.27, 36.08], [3.49, 8.27, 36.08], [1.39, 8.06, 34.53], [5.6, 8.13, 34.55], [5.45, 6.24, 32.66], [5.52, 1.9, 33.38], [3.49, 2.67, 31.93], [3.32, 6.3, 30.95], [2.81, 0.37, 30.85], [3.5, 4.01, 53.32], [5.99, 4.02, 53.17], [1.01, 4.02, 53.17], [1.38, 1.89, 51.55], [1.38, 6.14, 51.55], [7.74, 6.15, 49.99], [7.74, 1.88, 49.99], [3.49, 4.01, 48.46], [7.74, 4.01, 48.46], [5.62, 4.01, 46.9], [1.37, 4.01, 46.9], [5.62, 6.14, 45.36], [1.37, 6.14, 45.36], [7.74, 6.14, 43.81], [7.74, 1.88, 43.81], [3.49, 4.01, 42.27], [7.74, 4.01, 42.27], [5.62, 4.01, 40.72], [1.37, 4.01, 40.72], [5.62, 6.14, 39.17], [5.62, 1.88, 39.17], [7.74, 6.14, 37.62], [7.74, 1.88, 37.62], [3.49, 4.01, 36.08], [7.74, 4.01, 36.08], [5.63, 4.23, 34.53], [1.35, 4.13, 34.54], [1.23, 1.86, 33.34], [1.22, 6.05, 32.68], [7.57, 5.98, 30.99], [7.71, 1.06, 31.84], [6.98, 3.43, 30.88]], "relaxed_positions_A": [[2.12, 6.38, 7.16], [8.48, 6.38, 7.99], [2.12, 0.02, 9.27], [2.12, 4.23, 9.26], [4.24, 6.38, 10.43], [4.24, 2.13, 10.39], [2.12, 2.13, 11.66], [2.12, 6.38, 11.64], [0.0, 0.0, 12.87], [0.0, 4.26, 12.87], [2.12, 6.38, 14.1], [2.12, 2.13, 14.1], [0.0, 2.13, 15.32], [0.0, 6.38, 15.32], [2.12, 0.0, 16.55], [2.12, 4.26, 16.55], [4.24, 6.38, 17.77], [4.24, 2.13, 17.77], [2.12, 2.13, 19.0], [2.12, 6.38, 19.0], [0.0, 0.0, 20.22], [0.0, 4.26, 20.22], [2.12, 6.38, 21.45], [2.12, 2.13, 21.45], [0.0, 2.13, 22.67], [0.0, 6.38, 22.67], [2.12, 8.48, 23.88], [2.12, 4.26, 23.9], [4.25, 6.37, 25.12], [4.24, 2.13, 25.1], [2.12, 2.06, 26.25], [2.13, 6.36, 26.36], [8.49, 8.37, 27.61], [0.05, 4.3, 27.66], [2.24, 2.05, 28.6], [0.32, 1.78, 29.94], [6.36, 6.38, 7.16], [4.24, 6.38, 7.99], [6.37, 0.02, 9.27], [6.36, 4.23, 9.26], [8.48, 6.38, 10.43], [0.0, 2.13, 10.39], [6.36, 2.13, 11.66], [6.36, 6.38, 11.64], [4.24, 0.0, 12.87], [4.24, 4.26, 12.87], [6.36, 6.38, 14.1], [6.36, 2.13, 14.1], [4.24, 2.13, 15.32], [4.24, 6.38, 15.32], [6.36, 0.0, 16.55], [6.36, 4.26, 16.55], [8.48, 6.38, 17.77], [8.48, 2.13, 17.77], [6.36, 2.13, 19.0], [6.36, 6.38, 19.0], [4.24, 0.0, 20.22], [4.24, 4.26, 20.22], [6.36, 6.38, 21.45], [6.36, 2.13, 21.45], [4.24, 2.13, 22.67], [4.24, 6.38, 22.67], [6.37, 8.5, 23.9], [6.37, 4.28, 23.88], [0.01, 6.36, 25.12], [8.49, 2.12, 25.11], [6.36, 2.2, 26.22], [6.38, 6.36, 26.35], [4.3, 8.45, 27.55], [4.25, 4.4, 27.68], [6.44, 2.13, 28.57], [4.48, 2.27, 29.89], [7.76, 8.28, 53.41], [1.77, 8.29, 53.26], [5.27, 8.29, 53.26], [5.63, 6.16, 51.64], [5.63, 1.91, 51.64], [3.51, 1.91, 50.07], [3.51, 6.15, 50.07], [7.75, 8.29, 48.54], [3.51, 8.29, 48.54], [1.39, 8.29, 46.99], [5.63, 8.29, 46.99], [1.39, 1.9, 45.45], [5.63, 1.9, 45.45], [3.51, 1.9, 43.9], [3.51, 6.16, 43.9], [7.75, 8.29, 42.36], [3.51, 8.29, 42.36], [1.39, 8.29, 40.81], [5.63, 8.29, 40.81], [1.39, 1.9, 39.26], [1.39, 6.16, 39.26], [3.51, 1.9, 37.71], [3.51, 6.16, 37.71], [7.75, 8.29, 36.17], [3.51, 8.29, 36.17], [1.41, 8.1, 34.6], [5.62, 8.11, 34.64], [5.42, 6.26, 32.72], [5.52, 1.87, 33.43], [3.51, 2.65, 31.99], [3.28, 6.34, 31.02], [2.64, 0.4, 30.87], [3.52, 4.03, 53.41], [6.01, 4.03, 53.26], [1.03, 4.03, 53.26], [1.39, 1.91, 51.64], [1.39, 6.16, 51.64], [7.76, 6.17, 50.07], [7.76, 1.89, 50.07], [3.51, 4.03, 48.54], [7.75, 4.03, 48.54], [5.63, 4.03, 46.99], [1.39, 4.03, 46.99], [5.63, 6.16, 45.45], [1.39, 6.16, 45.45], [7.75, 6.16, 43.9], [7.75, 1.9, 43.9], [3.51, 4.03, 42.36], [7.75, 4.03, 42.36], [5.63, 4.03, 40.81], [1.39, 4.03, 40.81], [5.63, 6.16, 39.26], [5.63, 1.9, 39.26], [7.75, 6.16, 37.71], [7.75, 1.9, 37.71], [3.51, 4.03, 36.17], [7.75, 4.03, 36.17], [5.65, 4.22, 34.59], [1.37, 4.19, 34.64], [1.25, 1.93, 33.41], [1.19, 6.08, 32.73], [7.54, 6.03, 31.05], [7.74, 1.15, 31.92], [6.87, 3.47, 30.93]], "largest_force_eV_per_A": 0.023}, "notes_on_the_results": {"warnings": ["InAs's bare levels, and so the dipole, are those of its partly filled plane, and may be far from a real surface's. So may the line-up, where the crystals hardly bond.", "r²SCAN all but closes InAs's gap, so its edges are less sure.", "In r²SCAN's narrower gaps the two crystals' bands overlap, so charge that passes between them may make the offsets too small.", "The joined cell has rearranged, moving an atom of In in InAs by 1.4 Å, and another search could end elsewhere.", "Alone, the slab of InAs has rearranged, moving an atom of In by 1.2 Å. Its bare levels are that slab's, and the work is measured against it."]}, "run_times": ["structure search with the learned potential PET-MAD and D3 (136 atoms): 189 s on 16 vCPUs (Intel Xeon).", "r²SCAN+rVV10 potentials and edges of a bulk crystal in our DFT code, 2 runs (2 to 6 atoms): 4 to 8 s each on 16 vCPUs (AMD EPYC).", "HSE06 band edges of a bulk crystal in our DFT code, 2 runs (2 to 6 atoms): 6 to 10 s each on 16 vCPUs (AMD EPYC).", "r²SCAN+rVV10 relaxation of a slab in our DFT code, 5 runs (64 to 136 atoms): 85 to 946 s each on 16 vCPUs (Intel Xeon).", "r²SCAN+rVV10 single point of a slab in our DFT code, 5 runs (64 to 136 atoms): 222 to 1,310 s each on 16 vCPUs (Intel Xeon)."]}